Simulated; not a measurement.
{"series": "Adsorption of oxidants on hydroxylated monoclinic HfO₂(-111), with 2.3 terminal OH, 2.3 bridging OH and 2.3 H₂O per nm²", "what_changes": "the oxidant", "about": "These values are gathered from the members' own records, and the series may have further members that aren't given here. A pair of members is compared in the methods that have both. The methods disagree on it if two put it in opposite orders, each by more than any stated margin, and it's otherwise too close to tell if one is within that margin. Signs are counted likewise. A percentage is null where the mean size is within the margin. Agreement between methods doesn't show that they're right.", "quantities": [{"quantity": "adsorption energy, in eV", "methods_and_checks": ["Plane-wave PAW DFT, with one adsorbate in a periodic slab's cell. A learned potential proposed the poses, r²SCAN+rVV10 relaxed the best, and the other functionals took its lowest structure, which they relaxed again on metals and left as it was elsewhere, so another form may be lower in them. Each value is for the lowest structure found in which the adsorbate stays whole, counted from the clean slab and the free adsorbate, and is negative for binding. A member that reacted in every start, or in effect in its lowest structure, is missing. Reactions weren't searched for and no barrier was calculated, so a member with no remark on a lower product may be only metastable too. Members can also differ in their cell, as each one's coverage shows, and unlike surfaces in their slab's thickness and in how fully they're ended."], "members": [{"member": "H2O", "note": "0.8 per nm²; O bonded to the surface's Hf at 2.28 Å, hydrogen-bonded; its class is unchecked against measurements", "r²SCAN+rVV10": -1.1, "rev-vdW-DF2": -0.92, "RPBE-D3": -0.77, "HSE06-D3": -1.01, "ωB97M-V": -1.03}, {"member": "H2O2", "note": "0.8 per nm²; O bonded to the surface's Hf at 2.30 Å, hydrogen-bonded; its class is unchecked against measurements", "r²SCAN+rVV10": -1.44, "rev-vdW-DF2": -1.25, "RPBE-D3": -1.05, "HSE06-D3": -1.31, "ωB97M-V": -1.3}, {"member": "O2", "note": "0.8 per nm²; O partly bonded to the surface's Hf at 2.82 Å; its class is unchecked against measurements", "r²SCAN+rVV10": -0.24, "rev-vdW-DF2": -0.16, "RPBE-D3": -0.09, "HSE06-D3": -0.16, "ωB97M-V": -0.21}, {"member": "O3", "note": "0.8 per nm²; O bonded to the surface's Hf at 2.35 Å; its class is unchecked against measurements", "r²SCAN+rVV10": -0.88, "rev-vdW-DF2": -0.69, "RPBE-D3": -0.4, "HSE06-D3": -0.37, "ωB97M-V": -0.42}, {"member": "N2O", "note": "0.8 per nm²; O bonded to the surface's Hf at 2.59 Å; its class is unchecked against measurements", "r²SCAN+rVV10": -0.52, "rev-vdW-DF2": -0.38, "RPBE-D3": -0.28, "HSE06-D3": -0.47, "ωB97M-V": -0.57}, {"member": "CO2", "note": "0.8 per nm²; O bonded to the surface's Hf at 2.12 Å, hydrogen-bonded; its class is unchecked against measurements", "r²SCAN+rVV10": -0.87, "rev-vdW-DF2": -0.55, "RPBE-D3": -0.08, "HSE06-D3": -0.91, "ωB97M-V": -0.79}], "agreement": {"margin": 0.05, "all methods": {"on_each_member's_sign": {"agree": 6, "disagree": 0}, "on_each_pair's_order": {"agree": 11, "disagree": 3, "too_close_to_tell": 1}}, "rev-vdW-DF2 against r²SCAN+rVV10": {"on_each_member's_sign": {"agree": 6, "disagree": 0}, "on_each_pair's_order": {"agree": 14, "disagree": 0, "too_close_to_tell": 1}, "mean_difference": 0.183, "mean_absolute_difference_as_percent_of_the_mean_size": 21.8, "mean_absolute_difference_in_changes_between_members_as_percent_of_their_mean_size": 17.5}, "RPBE-D3 against r²SCAN+rVV10": {"on_each_member's_sign": {"agree": 6, "disagree": 0}, "on_each_pair's_order": {"agree": 12, "disagree": 1, "too_close_to_tell": 2}, "mean_difference": 0.397, "mean_absolute_difference_as_percent_of_the_mean_size": 47.1, "mean_absolute_difference_in_changes_between_members_as_percent_of_their_mean_size": 51.4}, "HSE06-D3 against r²SCAN+rVV10": {"on_each_member's_sign": {"agree": 6, "disagree": 0}, "on_each_pair's_order": {"agree": 13, "disagree": 1, "too_close_to_tell": 1}, "mean_difference": 0.137, "mean_absolute_difference_as_percent_of_the_mean_size": 17.8, "mean_absolute_difference_in_changes_between_members_as_percent_of_their_mean_size": 38.7}, "ωB97M-V against r²SCAN+rVV10": {"on_each_member's_sign": {"agree": 6, "disagree": 0}, "on_each_pair's_order": {"agree": 13, "disagree": 1, "too_close_to_tell": 1}, "mean_difference": 0.122, "mean_absolute_difference_as_percent_of_the_mean_size": 16.4, "mean_absolute_difference_in_changes_between_members_as_percent_of_their_mean_size": 37.3}}}]}